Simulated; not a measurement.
{"material": "Pa-3 FeS₂(100) on P-4m2 InGaP₂(001) [zincblende (100)]", "family": "junctions of semiconductors and insulators", "design": {"substrate": "InGaP2", "film": "FeS2", "fit": 1}, "method": "One abrupt interface between two stoichiometric slabs in vacuum, at 0 K, with the film strained to the substrate. Indices are on the axes of each space group's standard setting. Each crystal was relaxed beforehand in r²SCAN+rVV10 in VASP. The learned potential PET-MAD ranked its faces and endings, and with D3 chose the arrangement, and but for magnetic metals and some other magnets set the film's thinning and inner displacements and each slab's far face, which DFT holds as they are. r²SCAN+rVV10 in our DFT code (PAW, 480 eV, dipole correction) relaxed up to 6 Å on each side of the interface, and the same atoms of each slab alone, for up to three pairs of endings. The values are those of the pair with the highest work of separation less the cost of its two cuts, which is the potential's less what the bare slabs gain in DFT. A further search with PET-MAD and D3 then tried InGaP₂(001) with endings that keep alternate atoms of a plane, as on a chessboard. Its best pair of endings was relaxed in the same way, with its next if that was within 0.5 J/m², unless the potential put them over 1.5 J/m² behind the first search's best. They're ranked against single points of the first search's leading pair on that build, whose relaxed bare film they use where they share it. In that ranking the cuts' costs are from the bare slabs' DFT energies. Any lead of under 0.4 J/m² then counts as a tie, as does one against a further pair that rests on the cost of a slab whose two faces are unlike. Band edges are those of the unstrained bulk crystals in HSE06, plus any spin–orbit shift, lined up by the atoms' potentials in each slab's middle, and followed to the interface along any field there. The spin–orbit shifts of InGaP₂ are from r²SCAN in VASP.", "check_against_measurements": {"summary": "The valence offsets were compared with published measurements on 103 pairs, whatever face was measured, and the conduction offsets on 40, many of them derived from measured gaps. They were 0.91 and 0.93 eV off (root mean square). Half of the valence offsets were within 0.38 eV, but 19 missed by over 1 eV, and the worst by 3.9 eV. Sorted afterwards, those with a face that is said to be made neutral by a partly filled plane, or with a warning of a field, did no better than predicting no change, and those with a gap of over 6 eV were about 1.2 eV off. The work and the dipole are unchecked. About a fifth of the library was added after this comparison: most of its magnets, ordered alloys and semimetals, every crystal of over 24 atoms, and those with Pr, Nd or a noble gas.", "properties": {"valence offset": {"bar": "missed, with a mean error in a change of 0.92 eV, against a bar of 0.35 and 1.76 for predicting no change", "least_change_taken_as_resolved": "0.95 eV"}, "conduction offset": {"bar": "missed, with a mean error in a change of 0.70 eV, against a bar of 0.35 and 1.42 for predicting no change", "least_change_taken_as_resolved": "0.95 eV"}}}, "warnings": ["Under this face, InGaP₂'s ordered cell has planes with unlike shares of In and Ga, where a random alloy's are alike. So its bare levels and the values belong to this ordering and ending, and needn't be the alloy's.", "InGaP₂ is a small ordered cell, which stands for a crystal whose mixed atoms are usually disordered. Its gap and band edges may differ from a random one's by a few tenths of an eV.", "Nothing tests how far the two crystals would react in time, or whether this interface could be grown. Other faces, endings or oxygen contents can give very different values."], "caution": "Some of these results are doubtful; see the notes after them.", "substrate": {"formula": "InGaP2", "space_group": "P-4m2", "lattice_lengths_A": [3.985, 3.985, 5.709], "face": "(001)", "cells_in_the_ending": 2, "outer_planes_before_relaxing": "Ga, P₂ at 1.3 Å, In₂ at 2.9 Å", "on_the_relaxed_bare_face": "each element's outermost atom lies at a depth of 0.0 Å for Ga, 0.1 Å for P and 1.7 Å for In", "hse06_gap_eV": 1.78, "r2scan_rvv10_gap_without_spin_orbit_coupling_eV": 1.39, "spin_orbit_coupling_included": true, "bare_ionisation_energy_eV": 5.33, "bare_electron_affinity_eV": 3.55}, "film": {"formula": "FeS2", "space_group": "Pa-3", "lattice_lengths_A": [5.389, 5.389, 5.389], "face": "(100)", "cells_in_the_ending": 1, "outer_planes_before_relaxing": "S₂, Fe₂ at 0.6 Å, S₂ at 1.2 Å, S₂ at 2.7 Å", "on_the_relaxed_bare_face": "each element's outermost atom lies at a depth of 0.0 Å for S and 0.7 Å for Fe", "note": "The lattice lengths are the unstrained crystal's, and the bare levels the strained film's.", "hse06_gap_eV": 2.24, "r2scan_rvv10_gap_without_spin_orbit_coupling_eV": 0.92, "spin_orbit_coupling_included": false, "bare_ionisation_energy_eV": 6.48, "bare_electron_affinity_eV": 4.24}, "fit": "1 cell of FeS₂(100) on 2 of InGaP₂(001), with [001] along [110], in 31.8 Å² and 86 atoms; the film is strained by +4.6% and +4.6% in the plane and −1.2% along its normal", "values": {"valence_offset_eV": -0.99, "conduction_offset_eV": -0.53, "work_of_separation_J_per_m2": null, "shortest_distance_across_A": 2.37, "interface_dipole_eV": null, "alignment": "staggered (type II), with the lower conduction edge in FeS₂ and the higher valence edge in InGaP₂"}, "standard_errors": {"work_of_separation_J_per_m2": null, "valence_offset_eV": 0.33, "conduction_offset_eV": 0.33, "interface_dipole_eV": null, "shortest_distance_across_A": 0.12}, "definitions": {"valence_offset_eV": "The film's valence edge less the substrate's.", "conduction_offset_eV": "The film's conduction edge less the substrate's.", "work_of_separation_J_per_m2": "The energy to part the interface into two relaxed slabs, with the film still strained.", "shortest_distance_across_A": "The shortest distance between an atom of the substrate and one of the film.", "interface_dipole_eV": "How far joining raises the film's levels against the substrate's, from where a common vacuum level puts them.", "standard_errors": "Rough allowances for tied endings, a field in a slab, charge in r²SCAN's bands or a semimetal's gap on the k-mesh. They aren't statistical, and leave out the method's own error."}, "search": ["InGaP₂(001) is made neutral by a partly filled outer plane, and ends, before relaxing and in 2 cells of its face, in Ga, P₂ at 1.3 Å, In₂ at 2.9 Å", "FeS₂ ends, before relaxing and in one cell of its face, in S₂, Fe₂ at 0.6 Å, S₂ at 1.2 Å, S₂ at 2.7 Å", "InGaP₂'s indices are on its ordered cell's axes, and its (001) is the (100) face of its parent zincblende"], "other_endings": null, "bonding": "shortest distance across 2.37 Å (Fe–P, the film's atom first); contacts within 1.17 times their covalent radii and 0.7 Å of both atoms' shortest: Fe–P 6.3 per nm² at 2.37–2.57 Å, Fe–Ga 3.1 per nm² at 2.47 Å, S–Ga 3.1 per nm² at 2.53 Å", "structure": {"cell_A": [[3.985, 3.985, 0.0], [-3.985, 3.985, 0.0], [0.0, 0.0, 60.48]], "symbols": "Ga P P In In P P Ga Ga P P In In P P Ga Ga P P In In P P Ga Ga P P In In P P Ga S S Fe Fe S S S S Fe Fe S S S S Fe Fe S S S S Fe Fe S S S S Fe Fe S S S S Fe Fe S S S S Fe Fe S S S S Fe Fe S S S S Fe Fe S S", "substrate_atoms": 32, "positions_from_the_learned_potential_A": [[-1.99, 5.98, 7.92], [1.99, 4.18, 8.01], [-1.99, 3.79, 8.01], [-0.0, 7.97, 9.65], [-0.0, 3.98, 9.65], [0.0, 5.97, 11.21], [-0.0, 1.99, 11.21], [1.99, 1.99, 12.5], [-1.99, 1.99, 12.5], [1.99, 3.98, 13.81], [-1.99, 3.98, 13.81], [0.0, 0.0, 15.36], [0.0, 3.98, 15.36], [0.0, 5.98, 16.91], [0.0, 1.99, 16.91], [1.99, 1.99, 18.21], [-1.99, 1.99, 18.21], [1.99, 3.98, 19.52], [-1.99, 3.98, 19.52], [0.0, 0.0, 21.07], [0.0, 3.98, 21.07], [0.0, 5.98, 22.62], [0.0, 1.99, 22.62], [1.99, 1.99, 23.92], [-1.99, 1.99, 23.92], [2.02, 3.99, 25.23], [-2.04, 3.98, 25.21], [-3.98, 3.99, 26.84], [-0.04, 4.02, 26.71], [-0.01, 5.92, 28.38], [0.35, 2.09, 28.29], [2.17, 5.8, 28.75], [-2.38, 2.81, 52.55], [0.62, 3.8, 52.56], [-0.4, 1.91, 51.89], [-0.28, 5.78, 51.89], [-2.37, 4.73, 51.5], [2.54, 3.8, 51.5], [0.52, 5.78, 49.92], [-0.39, 2.71, 49.92], [1.6, 3.79, 49.34], [-2.39, 3.79, 49.34], [-1.31, 5.78, 48.74], [-0.39, 0.88, 48.74], [-2.38, 2.89, 47.3], [0.7, 3.8, 47.29], [-0.39, 1.8, 46.69], [-0.39, 5.79, 46.69], [-2.38, 4.7, 46.09], [2.51, 3.79, 46.09], [0.51, 5.78, 44.63], [-0.39, 2.7, 44.63], [1.6, 3.8, 44.03], [-2.38, 3.79, 44.03], [-1.29, 5.79, 43.43], [-0.39, 0.9, 43.43], [-2.38, 2.89, 41.97], [0.7, 3.8, 41.97], [-0.39, 1.8, 41.37], [-0.39, 5.79, 41.37], [-2.38, 4.7, 40.77], [2.51, 3.79, 40.76], [0.51, 5.78, 39.31], [-0.39, 2.7, 39.31], [1.6, 3.8, 38.7], [-2.38, 3.79, 38.71], [-1.29, 5.79, 38.1], [-0.39, 0.9, 38.1], [-2.38, 2.89, 36.64], [0.7, 3.8, 36.64], [-0.39, 1.8, 36.04], [-0.39, 5.79, 36.04], [-2.38, 4.7, 35.44], [2.51, 3.79, 35.44], [0.52, 5.79, 33.99], [-0.38, 2.72, 33.99], [1.6, 3.81, 33.38], [-2.37, 3.79, 33.4], [-1.29, 5.79, 32.78], [-0.38, 0.9, 32.8], [-2.35, 2.86, 31.33], [0.67, 3.8, 31.28], [-0.33, 1.72, 30.73], [-0.48, 5.78, 30.69], [-2.34, 4.67, 30.15], [2.54, 3.8, 30.2]], "relaxed_positions_A": [[-1.99, 5.98, 7.92], [1.99, 4.18, 8.01], [-1.99, 3.79, 8.01], [-0.0, 7.97, 9.65], [-0.0, 3.98, 9.65], [0.0, 5.97, 11.21], [-0.0, 1.99, 11.21], [1.99, 1.99, 12.5], [-1.99, 1.99, 12.5], [1.99, 3.98, 13.81], [-1.99, 3.98, 13.81], [0.0, 0.0, 15.36], [0.0, 3.98, 15.36], [0.0, 5.98, 16.91], [0.0, 1.99, 16.91], [1.99, 1.99, 18.21], [-1.99, 1.99, 18.21], [1.99, 3.98, 19.52], [-1.99, 3.98, 19.52], [0.0, 0.0, 21.07], [0.0, 3.98, 21.07], [0.0, 5.98, 22.62], [0.0, 1.99, 22.62], [1.99, 1.99, 23.92], [-1.99, 1.99, 23.92], [2.01, 3.99, 25.24], [-2.05, 3.98, 25.22], [-3.99, 3.98, 26.86], [-0.05, 4.03, 26.72], [0.01, 5.91, 28.39], [0.38, 2.1, 28.28], [2.2, 5.84, 28.75], [-2.36, 2.8, 52.59], [0.63, 3.79, 52.6], [-0.38, 1.9, 51.93], [-0.27, 5.76, 51.93], [-2.36, 4.72, 51.54], [2.55, 3.79, 51.54], [0.53, 5.77, 49.96], [-0.38, 2.69, 49.96], [1.61, 3.77, 49.38], [-2.37, 3.77, 49.38], [-1.3, 5.77, 48.78], [-0.38, 0.86, 48.78], [-2.37, 2.88, 47.33], [0.72, 3.78, 47.33], [-0.37, 1.79, 46.73], [-0.38, 5.77, 46.73], [-2.37, 4.68, 46.13], [2.52, 3.78, 46.13], [0.53, 5.77, 44.67], [-0.37, 2.69, 44.67], [1.62, 3.78, 44.07], [-2.37, 3.78, 44.07], [-1.28, 5.78, 43.47], [-0.37, 0.89, 43.47], [-2.37, 2.88, 42.01], [0.72, 3.78, 42.01], [-0.37, 1.79, 41.41], [-0.38, 5.77, 41.41], [-2.37, 4.68, 40.81], [2.52, 3.78, 40.8], [0.53, 5.77, 39.35], [-0.37, 2.69, 39.34], [1.62, 3.78, 38.74], [-2.37, 3.78, 38.75], [-1.28, 5.78, 38.14], [-0.37, 0.89, 38.14], [-2.37, 2.88, 36.68], [0.72, 3.78, 36.68], [-0.37, 1.79, 36.08], [-0.38, 5.77, 36.08], [-2.37, 4.68, 35.48], [2.52, 3.78, 35.48], [0.54, 5.77, 34.02], [-0.37, 2.7, 34.02], [1.61, 3.79, 33.4], [-2.35, 3.77, 33.42], [-1.27, 5.78, 32.8], [-0.36, 0.89, 32.81], [-2.34, 2.86, 31.35], [0.7, 3.8, 31.28], [-0.32, 1.71, 30.73], [-0.47, 5.77, 30.71], [-2.33, 4.65, 30.15], [2.56, 3.79, 30.19]], "largest_force_eV_per_A": 0.015}, "notes_on_the_results": {"warnings": ["InGaP₂'s bare levels, and so the dipole, are those of its partly filled plane, and may be far from a real surface's. So may the line-up, where the crystals hardly bond.", "Another arrangement ties with the reported one, so its values could have come first."], "why_null": "Values of other_endings, work_of_separation_J_per_m2 and interface_dipole_eV that aren't known to be sound are left out."}, "run_times": ["structure search with the learned potential PET-MAD and D3 (86 atoms): 181 s on 16 vCPUs (AMD EPYC).", "r²SCAN+rVV10 potentials and edges of a bulk crystal in our DFT code, 2 runs (4 to 12 atoms): 5 to 13 s each on 16 vCPUs (AMD EPYC).", "HSE06 band edges of a bulk crystal in our DFT code, 2 runs (4 to 12 atoms): 8 to 9 s each on 16 vCPUs (AMD EPYC).", "r²SCAN+rVV10 relaxation of a slab in our DFT code, 5 runs (32 to 86 atoms): 20 to 352 s each on 16 vCPUs (AMD EPYC, Intel Xeon).", "r²SCAN+rVV10 single point of a slab in our DFT code, 5 runs (32 to 86 atoms): 21 to 159 s each on 16 vCPUs (AMD EPYC, Intel Xeon).", "structure search with the learned potential PET-MAD and D3 (86 atoms): 226 s on 16 vCPUs (AMD EPYC).", "r²SCAN+rVV10 single point of a slab in our DFT code, 7 runs (32 to 86 atoms): 24 to 224 s each on 8 vCPUs (AMD EPYC, Intel Xeon).", "potentials and band edges of a bulk crystal in our DFT code, in r²SCAN+rVV10, 2 runs (4 to 12 atoms): 6 to 8 s each on 16 vCPUs (Intel Xeon).", "r²SCAN+rVV10 relaxation of a slab in our DFT code, 2 runs (86 atoms): 196 to 1,126 s each on 16 vCPUs (AMD EPYC, Intel Xeon).", "r²SCAN+rVV10 relaxation of a slab in our DFT code, 2 runs (32 atoms): 46 to 78 s each on 8 vCPUs (AMD EPYC).", "energies of bare slabs, with their faces cut and relaxed, in the learned potential PET-MAD with D3, 2 runs (32 atoms): 25 to 30 s each on 4 vCPUs (AMD EPYC).", "HSE06 band edges of InGaP₂, at listed points and over the zone, in our DFT code (4 atoms): 10 s on 16 vCPUs (Intel Xeon).", "HSE06 band edges of FeS₂, at listed points and over the zone, in our DFT code (12 atoms): 10 s on 16 vCPUs (AMD EPYC)."]}